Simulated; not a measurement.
{"film": "amorphous In–Ga–Zn oxide (In:Ga:Zn = 1:2:1)", "defect": "one added F", "series": "Added F atoms in amorphous In–Ga–Zn oxide (In:Ga:Zn = 1:2:1), from site to site", "method": "Plane-wave PAW DFT in our DFT code, at the one k-point (¼, ¼, ¼) and at the film's own fixed lattice. r²SCAN found the structures, with the middle of a smooth cutoff at 330 eV in the searches and then at 540 eV. HSE06, DD-PBE0 and HISS are single points at those structures, at 510 eV. DD-PBE0 has 1/ε∞ = 0.287 of exact exchange, by the film's calculated ε∞, and HISS is a double range-separated hybrid. An even number of electrons was relaxed without spin, and then tested for a lower magnetic state in r²SCAN, but not in the hybrids. \"HSE06, relaxed\" is no single point, but has each structure converged again in HSE06. At each charge DFT relaxed starting structures about the site. Where a first round of those gave a form of the wanted sort, with an even number of electrons, a learned potential proposed more. The lowest form of that sort was taken, which needn't be the lowest in the cell. Where hops were searched, it then settled, step by step, into any lower minimum that it reaches with its charge kept, either over less than 0.2 eV or, if that minimum is no hop away, by a way no higher than its lowest hop. The film wasn't annealed about it. Only the ion F⁻ was searched, between the film's atoms or in the place of an O that it pushes out. The first starts lay within about 3.5 Å of the chosen O, and were followed wherever they relaxed to. A hop moves the defect by over 1.5 Å, or changes which anions are bonded to each other. It keeps its charge all the way, and in r²SCAN has a barrier back of at least 0.15 eV. Ways on which the charge leaves for a band weren't aimed at, and don't count. A move of under 2.5 Å counts only if the ion both loses a metal and gains one. Changing places with an O was hardly searched. A hop may only cross the void that it's in, and leaving that can take several times as much, so the lowest doesn't show how mobile it is. A hop's barrier is r²SCAN's highest saddle over the start, with no zero-point energy or correction for images. Where it has several, those within 0.1 eV of that one were tested too, and some lower ones, as where its prefactor is large. Its rate adds the waiting time over any of them that lengthens the wait by a quarter or more in some method. An untested one may still be the slowest. A rate is along that one way, and counts no time in any minimum but the start. A hop's end may fall further. A single hop may be undone, so these aren't the activation energies of diffusion. Climbing-image nudged elastic bands (NEBs) ran towards the likeliest neighbouring minima. A saddle was sought at each hump, and any that converged was relaxed down both sides, until saddles, or NEBs with no hump, joined the two ends, or a few rounds had run. The lowest hops found are given, with each sort of end in turn. Rates are from harmonic transition-state theory with quantum modes and no thermal expansion, times Skodje and Truhlar's tunnelling factor for a parabolic barrier. A prefactor is one saddle's rate divided by exp(−barrier/kT), so it includes the zero-point energy, which the barrier leaves out. Every method's rate has r²SCAN's prefactor, in which any other mode within 15 cm⁻¹ of zero counts as 15. The modes are the whole cell's, at the lower cutoff. Structures and charges are r²SCAN's. A way that was still unjoined after a few rounds of NEBs was dropped, unless those put it under every joined hop, in which case more were run. In, Ga and Zn count as bonded to O, F or N within 2.65, 2.35 and 2.5 Å, and to Cl within 0.35 more. Two anions are bonded within 2.1 Å, or 2.3 with Cl. A metal's count of O leaves out an added O₂. Its bond to O is broken or made if it passes that length by 0.15 Å on both sides.", "film's_making": "The film is modelled by 8 cubic, periodic and stoichiometric cells of 171 atoms, with no surface and no hydrogen of their own. A learned potential cooled each from a melt, at 10 K/ps from 1,900 to 700 K, at no pressure. r²SCAN relaxed the cells to zero pressure, though a cube keeps a shear stress of about 1 GPa, and aged them: it put a vacancy (neutral, and +2) or a proton at each O, or a hydride beside each metal atom, relaxed, undid that and relaxed again, and kept any form that was over 0.04 eV lower with no O–O or metal–metal bond. A wider search can still find lower ones. A sputtered or ALD film isn't made so, and its structure may differ.", "known_errors": "At 14 sites of seven such defects in two compositions, r²SCAN's search was repeated with about twice the starts and paths. Two, of F and Cl in an O's place, found lower starts and hadn't ended. Of the others' 14 lowest barriers, eight stayed within 0.05 eV, and six fell, by 3 to 23%, so a lower hop is often missed. Converged again in cells four times as large, in r²SCAN at the lower cutoff, 13 barriers moved by 0.06 eV (root mean square; 4% of their mean), and one of them by about 20%. Another, which moves 26 atoms, didn't converge there. At the same structures, 94 r²SCAN barriers, none of them O₂'s, differed in VASP by 0.05 eV (root mean square; 4% of their mean), and the oxide ion's by 9%. Against the RPA at the same structures, 131 barriers of F, Cl, N₂ and the oxide ion differed by 8% in r²SCAN, 4% in HSE06, 5% in DD-PBE0 and 14% in HISS (root mean squares, over their mean of 1.3 eV). These defects' prefactors weren't tested, and nor was the harmonic approximation.", "lab_check": "We know of no measured barrier or rate that is surely this defect's, so these values are unchecked.", "cell": {"atoms": "In18 Ga36 Zn18 O99", "side_Å": 12.86, "film's_density_g/cm³": 5.66}, "site": "cell 1, site 132, an O that was chosen at random, apart from its cell's others", "charges": [{"charge": "−1", "start": {"it_is": "a fluoride ion", "its_anions": [{"atom": "F", "its_metals_(and_how_many_O_each_has)": "Ga at 2.10 Å (4 O), In at 2.23 Å (5 O), In at 2.26 Å (5 O)", "Bader_charge_e": -0.81}]}, "search": "21 relaxations at neighbouring places, 31 NEBs and 31 saddles, some of which may be the same", "hops": [{"hop": "F moves to another place", "its_move_Å": 7.36, "its_metals": {"kept": "none", "lost": "In2Ga", "gained": "Ga2"}, "saddles_on_the_way": 1, "film's_change": {"furthest_move": "F by 7.36 Å", "move_over_0.5_Å": "1 F and 2 O", "bonds_made": "1 In–O, 1 Ga–O and 2 Zn–O"}, "saddle": {"its_unstable_mode_moves_most": "F", "its_anions": [{"atom": "F", "its_metals_(and_how_many_O_each_has)": "Zn at 2.05 Å (5 O), Zn at 2.19 Å (3 O)", "Bader_charge_e": -0.81}], "atoms_within_3.5_Å_of_the_moving_F_xyz": "F 0.00 0.00 0.00; Zn 1.25 0.35 -1.60; Zn -1.02 -1.57 -1.14; O 1.93 -1.48 -0.75; O -0.71 -0.19 -2.46; O -0.35 -1.12 2.42; In 1.45 -1.85 1.30; O 0.99 1.97 1.80; O -1.69 2.34 0.07; Ga 0.45 0.52 2.89; In -1.89 1.45 -1.86; O -2.27 -2.20 0.13; Ga -0.68 2.77 1.52; O 2.81 1.47 -0.66; Zn -2.28 -1.49 2.01; O 2.26 -0.35 2.52", "imaginary_wavenumber_cm⁻¹": 63}, "end": {"it_is": "a fluoride ion", "its_anions": [{"atom": "F", "its_metals_(and_how_many_O_each_has)": "Ga at 1.92 Å (4 O), Ga at 2.27 Å (4 O)", "Bader_charge_e": -0.81}]}, "end_over_the_start_eV": {"r²SCAN": -0.63, "HSE06": -0.65, "DD-PBE0": -0.63, "HISS": -0.57, "HSE06, relaxed": -0.65}, "barrier_eV": {"r²SCAN": 1.0, "HSE06": 1.07, "DD-PBE0": 1.13, "HISS": 1.32, "HSE06, relaxed": 1.07}, "barrier's_range_across_methods": {"eV": 0.32, "percent_of_their_mean": 28}, "repeats": [{"method": "Exact exchange with RPA correlation in our DFT code, on r²SCAN's orbitals, with a screening cutoff of 200 eV and at the same k-point and structures. The program warns of so coarse a mesh, but in one InGaZnO₄ cell a 2×2×2 one moved a level and two barriers of vacancies or H by under 0.01 eV (about 1% of a barrier).", "barrier_eV": 1.04}, {"method": "r²SCAN in VASP 6.6.1, with its usual PAW potentials (In_d, Ga_d, Zn, O and F), at 600 eV and at the same k-point and structures. Where a filled level lies within 0.5 eV of the conduction edge, the lower of a singlet and a triplet is taken. A charged cell's PBEsol start warns of BRMIX, as it begins from neutral atoms.", "barrier_eV": 0.92}], "zero-point_change_eV": -0.08, "rates": {"100 °C": {"prefactor_THz": 180.0, "log10_of_the_rate_per_second": {"r²SCAN": 0.7, "HSE06": -0.2, "DD-PBE0": -1.0, "HISS": -3.6, "HSE06, relaxed": -0.2}, "range_in_decades": 4.3}, "250 °C": {"prefactor_THz": 130.0, "log10_of_the_rate_per_second": {"r²SCAN": 4.4, "HSE06": 3.8, "DD-PBE0": 3.2, "HISS": 1.4, "HSE06, relaxed": 3.8}, "range_in_decades": 3.0}, "400 °C": {"prefactor_THz": 120.0, "log10_of_the_rate_per_second": {"r²SCAN": 6.5, "HSE06": 6.0, "DD-PBE0": 5.6, "HISS": 4.2, "HSE06, relaxed": 6.0}, "range_in_decades": 2.4}}}, {"hop": "F moves to another place", "its_move_Å": 5.53, "its_metals": {"kept": "none", "lost": "In2Ga", "gained": "InZn"}, "saddles_on_the_way": 1, "film's_change": {"furthest_move": "F by 5.53 Å", "move_over_0.5_Å": "1 F and 3 O", "bonds_made": "2 Ga–O and 1 Zn–O"}, "saddle": {"its_unstable_mode_moves_most": "F", "its_anions": [{"atom": "F", "its_metals_(and_how_many_O_each_has)": "Zn at 2.01 Å (5 O), In at 2.45 Å (4 O)", "Bader_charge_e": -0.81}], "atoms_within_3.5_Å_of_the_moving_F_xyz": "F 0.00 0.00 0.00; Zn 0.89 0.16 -1.79; In 1.12 -1.95 0.98; O 1.57 -1.68 -1.08; O -0.66 -1.32 2.20; O 0.73 1.90 1.72; Ga 0.14 0.34 2.65; O -1.02 -0.38 -2.56; Zn -1.50 -1.94 -1.56; O -1.99 2.12 -0.11; O 2.51 1.31 -0.89; O 1.95 -0.54 2.29; Ga -0.97 2.59 1.32; Ga 2.26 2.05 0.77; In -2.21 1.27 -2.05", "imaginary_wavenumber_cm⁻¹": 59}, "end": {"it_is": "a fluoride ion", "its_anions": [{"atom": "F", "its_metals_(and_how_many_O_each_has)": "Zn at 1.94 Å (5 O), In at 2.35 Å (5 O)", "Bader_charge_e": -0.81}]}, "end_over_the_start_eV": {"r²SCAN": 0.35, "HSE06": 0.34, "DD-PBE0": 0.37, "HISS": 0.49}, "barrier_eV": {"r²SCAN": 1.01, "HSE06": 1.08, "DD-PBE0": 1.13, "HISS": 1.32, "HSE06, relaxed": 1.07}, "barrier's_range_across_methods": {"eV": 0.31, "percent_of_their_mean": 27}, "zero-point_change_eV": -0.09, "rates": {"100 °C": {"prefactor_THz": 640.0, "log10_of_the_rate_per_second": {"r²SCAN": 1.1, "HSE06": 0.3, "DD-PBE0": -0.5, "HISS": -3.0, "HSE06, relaxed": 0.3}, "range_in_decades": 4.1}, "250 °C": {"prefactor_THz": 470.0, "log10_of_the_rate_per_second": {"r²SCAN": 4.9, "HSE06": 4.3, "DD-PBE0": 3.7, "HISS": 2.0, "HSE06, relaxed": 4.3}, "range_in_decades": 3.0}, "400 °C": {"prefactor_THz": 410.0, "log10_of_the_rate_per_second": {"r²SCAN": 7.0, "HSE06": 6.5, "DD-PBE0": 6.1, "HISS": 4.7, "HSE06, relaxed": 6.6}, "range_in_decades": 2.3}}, "notes": ["At the end, relaxing in HSE06 led to another structure, with a move of 2.0 Å, so that has no value."]}], "barriers_of_the_other_hops_that_were_found,_in_r²SCAN_at_the_lower_cutoff_eV": [1.27, 1.44, 1.77, 1.9, 2.23], "notes": ["r²SCAN's search also met a minimum 0.62 eV under the start, with the defect 6.1 Å away and 3 of the atoms moved by over 0.5 Å."]}], "note_on_the_runs": "A run of rough relaxations has up to four, with the time of all and the steps of the longest.", "run_times": ["rough r²SCAN relaxations of a search, in our DFT code, 6 runs (172 atoms): 118 to 1,147 s each on 4 vCPUs (AMD EPYC, Intel Xeon).", "rough r²SCAN bands, with their saddles and descents, in our DFT code, 31 runs (172 atoms): 263 to 7,041 s each on 4 vCPUs (AMD EPYC, Intel Xeon).", "r²SCAN saddle search and single point, in our DFT code, 2 runs (172 atoms): 669 to 695 s each on 8 vCPUs (Intel Xeon).", "single points in HSE06, DD-PBE0, HISS, with the search for lower states, in our DFT code, 4 runs (172 atoms): 39 to 67 s each on one H100.", "HSE06 saddle search and single point, in our DFT code, 2 runs (172 atoms): 37 to 41 s each on one H100.", "r²SCAN relaxation and single point, in our DFT code, 2 runs (172 atoms): 587 to 708 s each on 8 vCPUs (Intel Xeon).", "HSE06 relaxation and single point, in our DFT code, 2 runs (172 atoms): 29 to 33 s each on one H100.", "the whole cell's rough r²SCAN force constants, by finite differences, in our DFT code, 3 runs (172 atoms): 230 to 289 s each on one H100.", "single point with r²SCAN, then the RPA, in our DFT code, 2 runs (172 atoms): 95 to 98 s each on one H100."]}